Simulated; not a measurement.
{"formula": "Zr2Ti3Ru", "space_group": "R-3m", "property": "Bader charges", "method": {"name": "r²SCAN, with Bader's analysis of the density", "program": "our DFT code", "known_error": "In our tests on over 100 crystals, our DFT code's and VASP's mean charges of an element differed by 0.01 e in the median, and by about 0.3 e at most, in perchlorates, where our DFT code's match a calculation with all the electrons."}, "notes": ["A Bader charge is not an oxidation state: in a salt it's usually smaller, and in an alloy it also counts how the atoms share the space.", "Our own script averages the atoms' charges, and gives any maximum of the density on a bond between two like atoms of a non-metal or metalloid to those atoms.", "Electrons between the atoms, as in an electride, count as an atom's unless the density has a maximum there."], "values": {"mean_charges_e": {"Zr": 0.62, "Ti": 0.46, "Ru": -2.63}, "mean_basin_volumes_Å3": {"Zr": 19.1, "Ti": 14.6, "Ru": 27.4}}, "structure": {"cell": {"a": 5.656, "c": 11.835}, "sites": [["Zr", "6c", 0, 0, 0.376], ["Ti", "9d", 0.5, 0, 0.5], ["Ru", "3a", 0, 0, 0]], "relaxed_in": "r²SCAN", "starting_structure": "a guess, made by putting other elements into another crystal's structure, and relaxing or resizing it with learned potentials"}, "ground_state": {"method": "r²SCAN", "program": "our DFT code", "energy_above_hull_meV_per_atom": 0, "magnetic_order": "none"}, "run_times": {"this_property": ["Our DFT code, r²SCAN single point with Bader charges (6 atoms, 10×10×10 k-mesh): 31 s on 4 vCPUs (AMD EPYC)."]}}